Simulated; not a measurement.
{"formula": "Fr2TlLuF6", "space_group": "Fm-3m", "property": "Bader charges", "method": {"name": "r²SCAN, with Bader's analysis of the density", "program": "our DFT code", "known_error": "In our tests on over 100 crystals, our DFT code's and VASP's mean charges of an element differed by 0.01 e in the median, and by about 0.3 e at most, in perchlorates, where our DFT code's match a calculation with all the electrons."}, "notes": ["A Bader charge is not an oxidation state: in a salt it's usually smaller, and in an alloy it also counts how the atoms share the space.", "Our own script averages the atoms' charges, and gives any maximum of the density on a bond between two like atoms of a non-metal or metalloid to those atoms.", "The values leave out spin–orbit coupling.", "The remaining notes are on the crystal's structure and ground state.", "Nearly all the compounds of Fr from which the hull is built are copies of like elements' compounds, so a missing competing phase is likelier than usual.", "Without spin–orbit coupling, the gap in r²SCAN of a halide of Tl or Pb is typically about 10% too narrow.", "With spin–orbit coupling a gap in r²SCAN is usually too narrow, so it needn't be nearer the real one than the gap without."], "structure": {"cell": {"a": 9.627}, "sites": [["Fr", "8c", 0.25, 0.25, 0.25], ["Tl", "4a", 0, 0, 0], ["Lu", "4b", 0.5, 0.5, 0.5], ["F", "24e", 0.2789, 0, 0]], "relaxed_in": "r²SCAN", "starting_structure": "a guess, made by putting other elements into another crystal's structure, with its cell estimated from like compounds, by learned potentials and a fit to DFT's volumes"}, "values": {"mean_charges_e": {"Fr": 0.93, "Tl": 0.87, "Lu": 2.32, "F": -0.84}, "mean_basin_volumes_Å3": {"Fr": 40.9, "Tl": 27.6, "Lu": 11.6, "F": 17.0}}, "ground_state": {"method": "r²SCAN", "program": "our DFT code", "energy_above_hull_meV_per_atom": 0, "magnetic_order": "none"}, "run_times": {"this_property": ["Our DFT code, r²SCAN single point with Bader charges (10 atoms, 6×6×6 k-mesh): 28 s on 4 vCPUs (Intel Xeon)."]}}